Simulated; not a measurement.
{"title": "Diffusion of Ta through Nb₂N, as an interstitial", "series": ["Guests in Nb₂N, between the sites", "Ta in conducting nitrides, between the sites"], "method": "Plane-wave PAW DFT in our DFT code, in a neutral periodic cell of the ideal crystal, of fixed size, at 0 K, with no zero-point energy or spin–orbit coupling. The learned potential PET-OMat-S 1.0 proposed starting structures, and gives none of the values. r²SCAN relaxed them with quicker settings: a 2×2×2 k-mesh, a smearing of 0.2 eV, coarser grids, larger cores for a host's late metals, and plane waves that fade out around 390 eV. r²SCAN's energies are single points at those structures, on a 6×6×6 mesh (interpolated from a coarser one) with that cutoff at 510 eV and a search for lower electronic and magnetic states, and are extrapolated from a smearing of 0.1 eV to none. PBEsol, RPBE and optB86b-vdW gave single points on the coarse mesh, with spin only where r²SCAN has moments and with those structures stretched to each one's own lattice, and take r²SCAN's correction for the mesh. Tantalum has 13 valence electrons.", "search": "The potential found 41 forms and tried 169 paths between them. r²SCAN then made 44 relaxations, screened the saddles that could matter by single points, and made 32 climbing-image elastic bands, from bent starts. No saddle's vibrations were calculated. The search lets the guest push out a host atom that stays near, but adds no other defect to the ideal crystal. This is diffusion through the perfect lattice, while in a real film grain boundaries are often much faster.", "definitions": "The migration barrier is the highest saddle of the lowest path found on which the guest can travel without end, over the defect's lowest form. The highest saddle over the guest's own element is the solution energy plus the barrier. The guest comes from body-centred cubic Ta. A relaxation volume is by how much the defect would swell the crystal at a fixed shape (which the bulk modulus also assumes), and directions are on the conventional cell's three axes.", "known_errors": "Interstitials' barriers in compounds haven't been checked against measurements. In tests, a final mesh 1.6 times as dense moved 9 barriers by 0.01 eV on average (0.4% of their size, and 0.03 eV at most), and 21 vacancies' formation energies by 0.03 eV on average (1.4% of their size, and 0.13 eV at most). Cells of twice the size moved 14 barriers by 0.09 eV on average (3.0% of their size, and 0.39 eV at most), and 12 vacancies' formation energies by 0.07 eV on average (2.3% of their size, and 0.29 eV at most). VASP in our DFT code's place moved 7 barriers by 0.01 eV on average (0.3% of their size, and 0.02 eV at most), and 4 vacancies' formation energies by 0.01 eV on average (0.3% of their size, and 0.02 eV at most). The search can miss a lower path or form. Of 53 routes that a test searched again, twice as hard and with other potentials, 4 ended with a saddle or a resting form over 0.1 eV lower, and 2 with one that much higher, by up to 23% of the barrier. ", "doubts": ["Some of these results are doubtful; see the notes after them."], "host": {"name": "Nb₂N", "structure": "ε-Fe₂N type, a hexagonal metal with half its octahedral holes filled", "space_group": "P-31m (162)", "r²SCAN lattice constants, Å": [5.304, 5.304, 4.977], "r²SCAN bulk modulus, GPa": 270, "supercell": "108 sites, at least 11.72 Å from their images", "formation energy, eV per atom": {"r²SCAN": -1.05, "PBEsol": -1.07, "RPBE": -0.81, "optB86b-vdW": -1.05}, "r²SCAN mean Bader charges, e": {"Nb": 0.89, "N": -1.78}, "r²SCAN chemical potentials, in eV from the pure elements'": {"Nb-rich": {"Nb": 0.0, "N": -3.15}, "N-rich": {"Nb": -1.58, "N": 0.0}}}, "values": {"migration barrier, eV": {"r²SCAN": 0.73, "PBEsol": 0.77, "RPBE": 0.69, "optB86b-vdW": 0.74}, "solution energy, eV": {"r²SCAN": 7.85, "PBEsol": 7.83, "RPBE": 7.67, "optB86b-vdW": 7.61}, "highest saddle over the guest's own element, eV": {"r²SCAN": 8.58, "PBEsol": 8.59, "RPBE": 8.35, "optB86b-vdW": 8.35}, "directions": "That barrier is for travel within the (0 0 1) plane or any equivalent. No way in all three dimensions was established.", "with the guest never resting on a host atom's site": {"lowest such form over the lowest of all, eV": {"r²SCAN": 0.32, "PBEsol": 0.35, "RPBE": 0.35, "optB86b-vdW": 0.33}, "migration barrier from that form, eV": {"r²SCAN": 0.4, "PBEsol": 0.41, "RPBE": 0.34, "optB86b-vdW": 0.4}}, "agreement": "r²SCAN, PBEsol, RPBE and optB86b-vdW put the migration barrier from 0.69 to 0.77 eV, a spread of 11% of r²SCAN's value."}, "rates": {"about": "Each is log₁₀ of a rate in s⁻¹, as ν exp(−E/kT) with that functional's energy. ν is 2.2 THz, the frequency in a sine-shaped well of the limiting hop's r²SCAN height, length and mass. That leaves out the entropy and the number of equivalent hops, which can add two or more decades, and an error of 0.1 eV is 0.75 decades at 400 °C.", "one interstitial's passages over the highest saddle": {"100 °C": {"r²SCAN": 2.5, "PBEsol": 2.0, "RPBE": 3.1, "optB86b-vdW": 2.4}, "400 °C": {"r²SCAN": 6.9, "PBEsol": 6.6, "RPBE": 7.2, "optB86b-vdW": 6.8}, "800 °C": {"r²SCAN": 8.9, "PBEsol": 8.7, "RPBE": 9.1, "optB86b-vdW": 8.9}}}, "the lowest form, in r²SCAN": {"form": "The guest is on a site of Nb, 0.1 Å from its centre. Empty or shared site: Nb (3.1 Å from the guest). An atom of Nb (3.0 Å from the guest) lies off the sites, 2.07 Å from an atom of N. An atom of Nb (3.2 Å from the guest) lies off the sites, 2.37 Å from an atom of N.", "guest's nearest atoms' distances, Å": {"N": [2.13, 2.16, 2.17]}, "guest's Bader charge, e": 0.97, "guest's Bader volume, Å³": 15.9, "guest's moment, μB": 0.0, "relaxation volume, Å³": 19.6, "atoms around the guest (x y z from it, Å)": "N -1.80 0.01 -1.15; N 0.85 -1.46 1.34; N 0.82 1.54 1.30; Nb -2.74 -1.00 0.60; Nb 2.64 -1.47 0.08; Nb 1.80 0.08 -2.44; Nb -0.90 1.67 -2.36; Nb 2.62 1.58 0.07; Nb 1.73 0.05 2.58; Nb -0.03 3.11 0.09; Nb -0.95 1.54 2.56; Nb -0.91 -1.49 2.64; Nb -1.82 -2.36 -1.12; Nb -2.72 1.68 0.05; Nb -0.90 -1.04 -2.90; Nb 0.15 -3.19 0.27"}, "the highest saddle, in r²SCAN": {"on a hop in which": "an atom of Nb moves 1.23 Å and the guest moves 1.21 Å", "guest's nearest atoms' distances, Å": {"N": [2.09, 2.36], "Nb": [2.34, 2.61, 2.64, 2.66]}, "guest's Bader charge, e": 0.26, "guest's Bader volume, Å³": 16.2, "guest's moment, μB": 0.0, "relaxation volume, Å³": 21.5, "atoms around the guest (x y z from it, Å)": "N -0.46 -1.02 -1.76; Nb 0.65 1.94 -1.12; N -0.40 2.19 0.79; Nb -2.34 -1.01 -0.57; Nb -1.27 0.74 2.19; Nb 0.51 -2.57 -0.46; Nb 1.44 -0.94 2.12; Nb -2.16 2.19 -0.43; N 2.37 0.80 -1.85; Nb 3.09 -0.78 -0.46; Nb 1.42 2.16 1.92; Nb -1.21 0.67 -2.98; Nb -1.24 -2.33 1.99; Nb 1.38 -0.82 -2.89; N 2.28 -2.40 0.77; N -0.38 -0.86 3.34"}, "path": {"about": "Energies here are r²SCAN's with the quicker settings, over form A, which is the lowest with the final ones. These hops can be repeated without end, and each round advances the guest by 2.65 Å along [0 1 0] on average.", "forms": {"A": {"energy, eV": 0.0, "form": "The guest is on a site of Nb, 0.1 Å from its centre. Empty or shared site: Nb (3.1 Å from the guest). An atom of Nb (3.0 Å from the guest) lies off the sites, 2.07 Å from an atom of N. An atom of Nb (3.2 Å from the guest) lies off the sites, 2.37 Å from an atom of N."}, "B": {"energy, eV": 0.24, "form": "The guest is on a site of Nb, 0.05 Å from its centre. An atom of Nb (2.8 Å from the guest) lies off the sites, 2.23 Å from an atom of N."}, "C": {"energy, eV": 0.34, "form": "The guest is on a site of Nb, 0.12 Å from its centre. Empty or shared site: Nb (3.2 Å from the guest). An atom of Nb (2.7 Å from the guest) lies off the sites, 2.4 Å from an atom of Nb. An atom of Nb (3.7 Å from the guest) lies off the sites, 2.3 Å from an atom of N."}, "D": {"energy, eV": 0.48, "form": "The guest is on a site of Nb, 0.47 Å from its centre. Empty or shared site: Nb (3.5 Å from the guest). An atom of Nb (2.5 Å from the guest) lies off the sites, 2.39 Å from an atom of Nb. An atom of Nb (4.1 Å from the guest) lies off the sites, 2.3 Å from an atom of N."}, "E": {"energy, eV": 0.33, "form": "The guest lies off the sites, 1.58 Å from the nearest. Empty or shared site: Nb (1.6 Å from the guest). An atom of Nb (2.4 Å from the guest) lies off the sites, 2.05 Å from an atom of N."}}, "hops": [{"from": "A", "to": "B", "in which": "an atom of Nb moves 1.12 Å and an atom of Nb moves 1.01 Å", "top, eV": 0.39}, {"from": "B", "to": "C", "in which": "an atom of Nb moves 0.94 Å", "top, eV": 0.53}, {"from": "C", "to": "D", "in which": "an atom of Nb moves 0.68 Å", "top, eV": 0.61}, {"from": "D", "to": "E", "in which": "an atom of Nb moves 1.23 Å and the guest moves 1.21 Å", "top, eV": 0.72}, {"from": "E", "to": "E", "in which": "the guest moves 1.21 Å", "top, eV": 0.63}, {"from": "E", "to": "D", "in which": "an atom of Nb moves 1.23 Å and the guest moves 1.21 Å", "top, eV": 0.72}, {"from": "D", "to": "C", "in which": "an atom of Nb moves 0.68 Å", "top, eV": 0.61}, {"from": "C", "to": "B", "in which": "an atom of Nb moves 0.94 Å", "top, eV": 0.53}, {"from": "B", "to": "A", "in which": "an atom of Nb moves 1.12 Å and an atom of Nb moves 1.01 Å", "top, eV": 0.39}]}, "notes_on_the_results": {"doubts": ["With the quicker settings r²SCAN also found a structure 0.23 eV under the lowest interstitial, in which the defect has come apart or disordered the host. It isn't counted.", "The search stopped with hops still untried that might give a lower path."]}, "run_times": ["r²SCAN relaxation of the perfect supercell, in our DFT code (108 atoms): 61 s on 16 vCPUs (AMD EPYC).", "r²SCAN single points at the full cutoff, on the fine mesh with a search for lower electronic states, and on the coarse mesh, in our DFT code, 7 runs (108 to 109 atoms): 679 to 1,151 s each on 16 vCPUs (AMD EPYC, Intel Xeon).", "single points in PBEsol, RPBE, optB86b-vdW, in our DFT code, 2 runs (108 to 109 atoms): 146 to 3,369 s each on 8 vCPUs (AMD EPYC, Intel Xeon).", "relaxations of a reference crystal or molecule in each functional, in our DFT code, 8 runs (1 to 9 atoms): 5 to 87 s each on 8 vCPUs (AMD EPYC).", "a search for forms and paths with the learned potential PET-OMat-S 1.0, which only proposes structures, 2 runs (109 atoms): 1,671 to 4,909 s each on 8 vCPUs (AMD EPYC, Intel Xeon).", "a stretch of the search for the lowest path, which is many r²SCAN relaxations and elastic bands, in our DFT code, 10 runs (109 atoms): 12 to 6,456 s each on 16 vCPUs (AMD EPYC, Intel Xeon).", "r²SCAN single points at the full cutoff, on the fine mesh with a search for lower electronic states, and on the coarse mesh, in our DFT code (109 atoms): 795 s on 32 vCPUs (Intel Xeon)."]}